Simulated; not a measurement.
{"formula": "La3NiBi", "space_group": "Pnma", "property": "Bader charges", "method": {"name": "r²SCAN+rVV10, with Bader's analysis of the density", "program": "our DFT code", "known_error": "In our tests on over 100 crystals, our DFT code's and VASP's mean charges of an element differed by 0.01 e in the median, and by about 0.3 e at most, in perchlorates, where our DFT code's match a calculation with all the electrons."}, "notes": ["Sites are numbered by element in the order of the structure's list, and are given only where an element's atoms differ by 0.05 e or more.", "A Bader charge is not an oxidation state: in a salt it's usually smaller, and in an alloy it also counts how the atoms share the space.", "Our own script averages the atoms' charges, and gives any maximum of the density on a bond between two like atoms of a non-metal or metalloid to those atoms.", "Electrons between the atoms, as in an electride, count as an atom's unless the density has a maximum there.", "The values leave out spin–orbit coupling."], "structure": {"cell": {"a": 8.32, "b": 4.857, "c": 15.072}, "sites": [["La", "4c", 0.0455, 0.25, 0.0949], ["La", "4c", 0.144, 0.25, 0.5075], ["La", "4c", 0.2919, 0.25, 0.7916], ["Ni", "4c", 0.1702, 0.25, 0.9395], ["Bi", "4c", 0.4256, 0.25, 0.1812]], "relaxed_in": "r²SCAN+rVV10", "starting_structure": "a guess, made by putting other elements into another crystal's structure, and relaxing or resizing it with learned potentials"}, "values": {"mean_charges_e": {"La": 1.15, "Ni": -1.78, "Bi": -1.67}, "charges_of_unlike_sites_e": {"La1": 1.12, "La2": 1.13, "La3": 1.19}, "mean_basin_volumes_Å3": {"La": 26.7, "Ni": 28.2, "Bi": 44.1}}, "ground_state": {"method": "r²SCAN+rVV10", "program": "our DFT code", "energy_above_hull_meV_per_atom": 0, "magnetic_order": "none"}, "run_times": {"this_property": ["Our DFT code, r²SCAN+rVV10 single point with Bader charges (20 atoms, 150 k-points): 53 s on 16 vCPUs (AMD EPYC)."]}}